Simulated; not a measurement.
{"property": "binding of a point defect to a dislocation", "host": "Al", "host_structure": "fcc", "dislocation": "1/2⟨110⟩ 60° dislocation", "burgers_vector": "1/2⟨110⟩, 2.84 Å long", "line": "⟨110⟩", "glide_plane": "{111}", "defect": "Ge in place of Al", "series": ["Substitutes for Al, and its vacancy, at the 1/2⟨110⟩ 60° dislocation in Al, by defect", "Ge in place of Al at the dislocations of Al, by dislocation", "Substitutional Ge at the 1/2⟨110⟩ 60° dislocation in fcc elements, by host"], "definition": "The defect's energy in the perfect crystal less that at its best place found at the core, each over the same cell without it, so that a positive value means attraction. The defect is defined by the atoms added and removed, and may take any shape.", "cell": "A periodic cell of 630 atoms, 8.5 Å long along the line, has two straight dislocations of opposite sign. Each lies 24 Å from the nearest other, and the cell was strained to cancel its mean normal stresses across the line, which leaves shear stresses of up to 0.4 GPa. Like dislocations repeat every 43 Å on a glide plane, which makes a split or spread core narrower than a lone one. One dislocation takes the defect.", "method": "Plane-wave PAW DFT in our DFT code, at 0 K, with no vibrations or spin–orbit coupling. Every run has a cutoff of 330 eV (the middle of its fade, and below the program's default for many elements) and Gaussian smearing of 0.25 eV. PBEsol relaxed the structures, at its own lattice. The values in r²SCAN and RPBE are single points on those, scaled to each one's own volume. Each supercell's energy follows our DFT code's search for lower electronic states, magnetic ones included. The reference is a perfect supercell of 243 atoms with the same length along the line. Forces are under 0.02 eV/Å, with the atoms over 11 Å across the line from the defect held, on a 1×1×2 k-mesh that is shifted by a quarter step. Half-shifted meshes of 2×2×7 and 3×3×7 in the two cells, run from the same moments with no new search, change PBEsol's binding by -0.01 eV, which is added to each method's value. They also decide between places within 0.08 eV.", "search": "At the core the learned potential PET-MAD made 39 relaxations, from unlike sites and from random leaps. DFT relaxed 6 structures: the lowest of those and some sites picked for their strain or bonding. The perfect crystal was searched likewise, with 1 in DFT.", "known_errors": "This kind of calculation narrowly missed its check against measurements. r²SCAN gave 9 of 13 bindings within a factor of 1.5 (median error 18%), while H in Al, N in Fe, O in Ta and Ag in Al were 36 to 70% too weak. Differences between like cases had 13 of 16 signs right, but a median error of 53%, where 50% was allowed. That covers only the hosts Al, Fe, Ni, Cu, Ag, Ta and W. In a test with embedded-atom potentials, this cell bound a vacancy 15% more strongly in Al and 26% more strongly in Cu than a cell over twice as wide. In 5 DFT repeats, a line at least half as long again changed the binding by 0.015 eV (3%) on average. In 11 random cases, a search twice as wide and from another seed changed none by over 0.03 eV (3%). On nine bindings in Al, Cu, Mo and W, eight of them in smaller cells, r²SCAN in VASP differed by 0.012 eV (2%) on average, and by at most 0.035 eV (9%). On 27 in Al, Nb and Ta it differed by 0.029 eV (4%) on average, and most for Fe, whose moments differed too: by 0.12 eV (14%) in Ta, and by 0.23 eV in Nb, where our DFT code found no binding. In 58 tests of r²SCAN, PBEsol and RPBE on small cells, these settings gave forces within 0.5% of those at 600 eV with the default cores.", "binding_energy_eV": {"PBEsol": 0.14, "r²SCAN": 0.18, "RPBE": 0.15}, "agreement": "All find attraction. They span 0.04 eV, or 26% of their mean size.", "by_place": {"about": "PBEsol's binding at each unlike place that it relaxed, on the relaxations' mesh, plus the finer meshes' change of the best place's binding. So the other rows can be 0.1 eV off.", "columns": ["x from the core's middle (Å)", "y", "the clean site's volume (% over the crystal's)", "nearest atoms", "binding (eV)"], "rows": [[2.8, 1.4, 6.3, "12 Al at 2.74–3.29 Å", 0.14], [-2.5, 1.4, 8.2, "13 Al at 2.74–3.41 Å", 0.11], [-2.6, -1.0, -2.3, "11 Al at 2.69–2.93 Å", 0.08], [6.2, -12.6, -0.1, "12 Al at 2.82–2.87 Å", 0.01, "between the dislocations"], [-1.9, -3.4, -2.6, "12 Al at 2.74–2.94 Å", 0.0]]}, "structures_in_PBEsol": {"about": "Of the main states. Atoms are given in Å from the guest, with z along the line, and at the core y normal to {111}. The crystal's nearest neighbours are 2.84 Å apart. A Löwdin charge depends on its basis, and suits only a comparison of the two places.", "clean_core": {"atoms_unlike_the_crystal's_by_common_neighbour_analysis_in_2.84_ang_of_line": {"hcp": 4, "other": 4}}, "at_the_core": {"ang_from_the_core's_middle": 3.2, "side": "away from the extra half-plane (stretched)", "clean_site's_Voronoi_volume_percent_over_the_crystal's": 6.3, "nearest_atoms": "12 Al at 2.74–3.29 Å", "ang_off_its_site": 0.07, "host_atoms_that_moved_over_0.3_bonds": 0, "Lowdin_charge_e": -0.08, "moment_added_to_the_cell_muB": 0.0, "atoms": ["Ge 0.00 0.00 0.00", "Al -0.81 -2.41 1.03", "Al -1.03 2.17 -1.34", "Al 1.67 2.20 0.33", "Al 0.04 -0.05 2.82", "Al -0.01 -0.07 -2.85", "Al -1.03 2.18 1.53", "Al 2.72 -0.02 -1.02", "Al 1.53 -2.44 -0.52", "Al -2.72 -0.09 1.25", "Al -2.71 -0.10 -1.60", "Al -0.82 -2.46 -1.81", "Al 2.74 -0.02 1.83", "Al 1.54 -2.44 2.32", "Al 1.64 2.20 -2.52", "Al -3.14 -2.48 -0.31", "Al 1.66 2.21 3.16", "Al -3.64 2.17 -0.03"]}, "in_the_perfect_crystal": {"nearest_atoms": "12 Al at 2.85–2.86 Å", "ang_off_its_site": 0.0, "host_atoms_that_moved_over_0.3_bonds": 0, "Lowdin_charge_e": -0.09, "moment_added_to_the_cell_muB": 0.0, "atoms": ["Ge 0.00 0.00 0.00", "Al 2.47 0.00 -1.43", "Al -2.47 0.00 1.43", "Al 2.47 0.00 1.43", "Al 0.82 -2.33 -1.43", "Al -0.82 2.33 1.43", "Al 0.00 0.00 2.85", "Al 0.00 0.00 -2.85", "Al -2.47 0.00 -1.43", "Al 0.82 -2.33 1.43", "Al -0.82 2.33 -1.43", "Al 1.65 2.33 0.00", "Al -1.65 -2.33 0.00", "Al 1.63 2.31 2.84", "Al -1.63 -2.31 -2.84", "Al 1.63 2.31 -2.84", "Al -1.63 -2.31 2.83", "Al 3.27 -2.32 0.00", "Al -3.27 2.32 0.00"]}}, "run_times": ["PBEsol relaxation of the host alone in the dipole's cell, with a search for lower electronic states, in our DFT code (630 atoms): 513 s on 32 vCPUs (AMD EPYC).", "a search of a defect's sites and shapes, with the learned potential PET-MAD, 2 runs (243 to 630 atoms): 123 to 222 s each on 16 vCPUs (AMD EPYC).", "PBEsol relaxation of the defect in the dipole's cell, with a search for lower electronic states, in our DFT code, 6 runs (630 atoms): 33 to 36 s each on one H100.", "PBEsol single point of the host alone in the dipole's cell, on a finer mesh, in our DFT code (630 atoms): 22 s on one H100.", "PBEsol single point of the defect in the dipole's cell, on a finer mesh, in our DFT code, 3 runs (630 atoms): 26 s each on one H100.", "r²SCAN single point of the defect in the dipole's cell, with a search for lower electronic states, in our DFT code (630 atoms): 37 s on one H100.", "r²SCAN single point of the host alone in the dipole's cell, with a search for lower electronic states, in our DFT code (630 atoms): 591 s on 32 vCPUs (AMD EPYC).", "RPBE single point of the defect in the dipole's cell, with a search for lower electronic states, in our DFT code (630 atoms): 27 s on one H100.", "RPBE single point of the host alone in the dipole's cell, with a search for lower electronic states, in our DFT code (630 atoms): 409 s on 32 vCPUs (AMD EPYC).", "PBEsol relaxation of the host alone in the perfect supercell, with a search for lower electronic states, in our DFT code (243 atoms): 136 s on 8 vCPUs (AMD EPYC).", "PBEsol relaxation of the defect in the perfect supercell, with a search for lower electronic states, in our DFT code (243 atoms): 12 s on one H100.", "PBEsol single point of the host alone in the perfect supercell, on a finer mesh, in our DFT code (243 atoms): 67 s on 32 vCPUs (AMD EPYC).", "PBEsol single point of the defect in the perfect supercell, on a finer mesh, in our DFT code (243 atoms): 11 s on one H100.", "r²SCAN single point of the defect in the perfect supercell, with a search for lower electronic states, in our DFT code (243 atoms): 11 s on one H100.", "r²SCAN single point of the host alone in the perfect supercell, with a search for lower electronic states, in our DFT code (243 atoms): 176 s on 8 vCPUs (AMD EPYC).", "RPBE single point of the defect in the perfect supercell, with a search for lower electronic states, in our DFT code (243 atoms): 10 s on one H100.", "RPBE single point of the host alone in the perfect supercell, with a search for lower electronic states, in our DFT code (243 atoms): 156 s on 8 vCPUs (AMD EPYC)."]}